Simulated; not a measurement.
{"property": "local vibrational modes of a defect", "host": "monoclinic HfO₂", "formula": "HfO2", "defect": "La on a site of Hf paired with Si on a site of Hf", "symbol": "La_Hf–Si_Hf", "charge": "-1", "space_group_of_the_host": "P2_1/c", "series": ["Local modes of Si on a site of Hf paired with another defect, in monoclinic HfO₂", "Local modes of La_Hf–Si_Hf in monoclinic HfO₂, by charge", "Local modes of La_Hf–Si_Hf(-1) across hosts"], "method": "Every value is calculated by DFT, and not measured, in the plane-wave PAW program VASP 6.6.1, and is in the meta-GGA r²SCAN unless it's under another method's name. The cell has 96 sites, on the lattice of r²SCAN in our DFT code, with one mean-value k-point, a cutoff of 500 eV and the PAW files Hf_sv_GW, La_GW, O_GW_new and Si. Its charge has a uniform background, and its forces no correction for that. Each run began with a rough one in PBEsol, from neutral atoms, whose mismatch in charge can set off a BRMIX warning there. The form and spin that it starts from were the lowest at this charge in HSE06, in a search of many sites, shapes and spins in our DFT code, on an earlier build, in which this charge is stable for some Fermi levels. That leaves out states whose carrier spreads into the host's bands. Such a search misses a lower form in about 4% of cases. r²SCAN relaxed that start, and moved the light atom (Si#1) by ±0.02 Å along three axes. The other force constants began as the perfect supercell's in r²SCAN, with guessed springs for new bonds. Those that a local mode needs were then calculated, by further moves along it, until at least 95% of it lay along calculated moves. That analysis is by our own code. To compare methods, the screened hybrid HSE06 and the GGAs PBEsol and RPBE were each set to relax the defect in that cell, and to move it there along the highest of those modes, up to three (only the highest of a degenerate set), allowing for a small change in their shape. All keep that one lattice. Each method's own would change its values. There is no dispersion term, spin–orbit coupling, temperature or zero-point expansion of the lattice.", "lab_check": "For modes of heavier atoms, r²SCAN passed a check against 45 measured lines in semiconductors, with none in an oxide. It found no mode for one. Its harmonic values of the rest were 2.0% off on average and 9% at worst, and its changes between defects in one host were 8% off, with the right sign in 269 of the 270 that were over 3%. HSE06 was about 2% off, and PBEsol and RPBE 3 to 4% too low. Over both H and heavier atoms, 45 isotope shifts were 4.6% off. Most of the measured lines were read in abstracts, reviews and tables, and no mode in a gap of the host's bands was among them.", "known_error": "In 95 defects in oxides, nitrides and other crystals with wide gaps, a cell of about twice this size changed local modes by 0.5% on average and 2.6% at most, but for one that relaxed otherwise. A 2×2×2 k-mesh changed those of about 120 defects by 0.2% on average and 3% at most. Harder PAW files at 950 eV changed 115 defects' modes by 0.5% on average and 7% at most. Moving every atom changed three defects' by at most 0.2%. A mode near a band's edge can count as local in one cell and not in another, and one can be missed if it's weakly localised, above all in a gap, or if it lies mostly on a displaced neighbour. Under 1,000 cm⁻¹ HSE06's values, which come from its forces, are now and then rough. ", "definitions": "A local mode here lies outside the perfect crystal's phonon bands (over 1% above their top, or in a gap and 2.5% clear of them), and has at least 30% of its kinetic energy on the light atoms and their neighbours. The defect's other atoms may have modes of their own, which are given apart, and only where they were calculated and lie over 2% above the bands. The point group is that of the atoms within about 3 Å of the defect, to 0.05 Å. Modes that it makes degenerate are given as one, at their mean, since the cell's shape and its k-points can split them, and can lower the point group too. Wavenumbers are harmonic unless they're called anharmonic, and are for each element's commonest isotope. Whether a mode shows in infrared absorption or Raman scattering isn't calculated. A light atom's force constants and own wavenumbers are with every other atom held, along its three principal axes, and aren't lines of a spectrum. Its quartiles are those of the wavenumbers among which its kinetic energy along that axis is shared once all atoms move. Inside the host's bands these are rough, since they rest mostly on the perfect crystal's force constants, and are no sharp lines. A small v is a vacancy.", "notes": ["In the search r²SCAN preferred a somewhat different structure, so in r²SCAN this one may be metastable.", "RPBE has no values, as by our test it relaxed to another structure, or put the unpaired electrons elsewhere."], "structure_in_r²SCAN": {"shape": "One La lies 0.30 Å from a 7-fold site of Hf, with 8 O at 2.22 to 3.01 Å. One Si lies 0.58 Å from a 7-fold site of Hf, with 4 O at 1.63 to 1.70 Å. Those two atoms are 3.09 Å apart.", "point_group": "C1", "atoms_Å": {"Si#1": "0.000 0.000 0.000", "O#2": "-1.248 0.994 -0.331", "O#3": "-0.729 -1.333 0.674", "O#4": "0.230 -0.672 -1.507", "O#5": "1.010 1.025 0.909", "La#6": "-1.724 0.214 -2.550"}, "largest_force_left_eV/Å": 0.004}, "electrons_in_r²SCAN": {"net_spin_μB": 0, "least_gap_within_one_spin_at_the_k_point_eV": 4.68, "energies_of_other_net_spins_above_it_unrelaxed_eV": {"2 μB": 4.77}}, "top_of_the_host's_phonon_bands_in_r²SCAN": "820 cm⁻¹, from the force constants of a perfect cell of 144 sites. Those lack the long-range field of the longest longitudinal optical waves, which may lie higher, or in a gap. Without that field a gap among the optical bands can also close, and a mode in it then isn't listed.", "local_modes": [{"r²SCAN_wavenumber_cm⁻¹": 955, "degeneracy": 1, "lies": "16% above the host's phonon bands", "motion": "It mainly stretches O#2–Si#1.", "shares_of_its_kinetic_energy": {"O#2": 0.74, "Si#1": 0.16, "O#4": 0.04}, "moves_for_a_longest_of_1": {"Si#1": "0.27 -0.20 0.10", "O#2": "-0.73 0.67 -0.07", "O#3": "-0.03 -0.11 0.08", "O#4": "0.07 -0.10 -0.18", "O#5": "0.04 0.03 0.04"}, "changes_of_bonds_with_those_moves": {"Si#1–O#2": 1.34, "Si#1–O#4": 0.18}, "isotopes_in_r²SCAN": [{"change": "³⁰Si in place of ²⁸Si at Si#1", "wavenumber_cm⁻¹": 950, "shift_cm⁻¹": -5.0}, {"change": "¹⁸O in place of ¹⁶O at O#2", "wavenumber_cm⁻¹": 915, "shift_cm⁻¹": -39.4}], "by_method_cm⁻¹": {"r²SCAN": 955, "HSE06": 958, "PBEsol": 920}, "methods'_range_as_%_of_their_mean": 4.1}, {"r²SCAN_wavenumber_cm⁻¹": 884, "degeneracy": 1, "lies": "8% above the host's phonon bands", "shares_of_its_kinetic_energy": {"O#3": 0.44, "Si#1": 0.25, "O#4": 0.18}, "moves_for_a_longest_of_1": {"Si#1": "0.10 0.56 0.08", "O#2": "0.08 -0.06 0.02", "O#3": "-0.37 -0.75 0.54", "O#4": "0.22 -0.27 -0.54", "O#5": "-0.09 -0.12 -0.08"}, "changes_of_bonds_with_those_moves": {"Si#1–O#2": -0.35, "Si#1–O#3": 1.44, "Si#1–O#4": 0.91, "Si#1–O#5": -0.6}, "isotopes_in_r²SCAN": [{"change": "³⁰Si in place of ²⁸Si at Si#1", "wavenumber_cm⁻¹": 876, "shift_cm⁻¹": -7.2}, {"change": "¹⁸O in place of ¹⁶O at O#3", "wavenumber_cm⁻¹": 866, "shift_cm⁻¹": -17.4}], "by_method_cm⁻¹": {"r²SCAN": 884, "HSE06": 888, "PBEsol": 852}, "methods'_range_as_%_of_their_mean": 4.1}, {"r²SCAN_wavenumber_cm⁻¹": 833, "degeneracy": 1, "lies": "2% above the host's phonon bands, but so near them that the longest longitudinal optical waves, which the cell lacks, may reach it", "shares_of_its_kinetic_energy": {"O#4": 0.29, "Si#1": 0.24, "O#3": 0.17}, "moves_for_a_longest_of_1": {"Si#1": "-0.22 0.01 0.66", "O#2": "0.09 -0.09 0.01", "O#3": "0.28 0.57 -0.42", "O#4": "0.37 -0.47 -0.80", "O#5": "-0.10 -0.09 -0.17"}, "changes_of_bonds_with_those_moves": {"Si#1–O#2": -0.17, "Si#1–O#3": -1.11, "Si#1–O#4": 1.6, "Si#1–O#5": -0.43}, "isotopes_in_r²SCAN": [{"change": "³⁰Si in place of ²⁸Si at Si#1", "no_value": "It then mixes with other modes, or no longer counts as local."}], "by_method_cm⁻¹": {"r²SCAN": 833, "HSE06": 837, "PBEsol": 805}, "methods'_range_as_%_of_their_mean": 3.9}], "light_atoms_in_r²SCAN": [{"atom": "Si#1", "neighbours_Å": {"O#2": 1.629, "O#3": 1.662, "O#4": 1.666, "O#5": 1.702}, "principal_axes": [{"axis": "0.17 0.85 0.49", "force_constant_eV/Å²": 39.9, "own_wavenumber_cm⁻¹": 623, "quartiles_cm⁻¹": [380, 540, 830]}, {"axis": "-0.62 0.49 -0.62", "force_constant_eV/Å²": 37.8, "own_wavenumber_cm⁻¹": 606, "quartiles_cm⁻¹": [380, 520, 750]}, {"axis": "0.77 0.20 -0.61", "force_constant_eV/Å²": 31.9, "own_wavenumber_cm⁻¹": 556, "quartiles_cm⁻¹": [320, 470, 740]}]}], "bonds_by_method_Å": {"mean from Si#1 to O#2, O#3 and O#4": {"r²SCAN": 1.652, "HSE06": 1.65, "PBEsol": 1.666}}, "host_crystal": {"primitive_cell_Å": ["5.1136 0.0000 -0.0068", "0.0000 5.1816 0.0000", "-0.8647 0.0000 5.2237"], "supercell_matrices": {"96 sites": [[0, 0, -2], [2, 0, 1], [-1, -2, 0]]}}, "run_times": ["r²SCAN relaxation, force constants and local modes, in VASP, in the small cell (96 atoms): 8,154 s on 16 vCPUs (AMD EPYC).", "another method's or cell's relaxation and displacements, in VASP, with no result as it passed its time limit: 43,204 s on 32 vCPUs (Intel Xeon).", "HSE06 relaxation and displacements, in VASP, in the small cell (96 atoms): 11,867 s on 60 vCPUs (AMD EPYC).", "PBEsol relaxation and displacements, in VASP, in the small cell (96 atoms): 2,650 s on 16 vCPUs (AMD EPYC).", "RPBE relaxation and displacements, in VASP, in the small cell (96 atoms): 3,312 s on 16 vCPUs (AMD EPYC).", "r²SCAN single point at another spin, in VASP, in the small cell (96 atoms): 320 s on 32 vCPUs (AMD EPYC)."]}